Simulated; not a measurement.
{"property": "nucleation of a metal on a surface: a small cluster, flat against heaped", "metal": "Pd", "atoms": 6, "substrate": "α-cristobalite SiO₂(101) with 4.9 single silanols per nm²", "series": ["Pd clusters on α-cristobalite SiO₂(101) with 4.9 single silanols per nm², by the number of atoms", "Clusters of 6 atoms on α-cristobalite SiO₂(101) with 4.9 single silanols per nm², by the metal", "Clusters of 6 Pd atoms, by the substrate"], "slab": "The slab was cut from the bulk crystal, with two sheets of tetrahedra. Its lowest layers are held at the bulk's places, and their cut bonds are capped with H. Its top was annealed with the learned potential PET-MAD-S 1.6, and r²SCAN+rVV10 then chose among several forms. Its cell has 112 atoms.", "method": "Plane-wave PAW DFT, with a dipole correction, a 2×2 k-mesh and 0.03 eV of Gaussian smearing, from which the energies are extrapolated to none. r²SCAN+rVV10 (cutoff 570 eV) chose the structures. PBEsol (510 eV) and rev-vdW-DF2 (510 eV) relaxed those again wherever they give a value, with no wider search. All are on r²SCAN+rVV10's lattice. HSE06+D3(BJ) (510 eV) gives single points on r²SCAN+rVV10's structures. In the DFT code each final energy had a search for lower electronic states with collinear spins, which doesn't try every magnetic order. There is no spin–orbit, zero-point or thermal term, and no vibrations were calculated. The free atom is in each method's lowest state, which needn't be the real atom's.", "search": "The learned potentials PET-MAD-S v1.6.0 and PET-OMat-S v1.0.0 (with D3) and a third one relaxed 566 random, grown and altered starts, and any that split or came within 4.3 Å of its periodic image was dropped. r²SCAN+rVV10 at 450 eV on a 1×1 k-mesh shifted off Γ began to relax 18 of their low structures, and went on with 5, of which 2 had the full settings. A potential also chose some of the relaxations' steps, but every structure here ends on DFT's own forces (at most 0.06 eV/Å, or 0.08 in the other relaxed methods).", "definitions": "A cluster is heaped if an atom sits on top of others, or stands over 1.2 Å above one and clearly further from the slab, so an upright one counts. Any other is called flat, and can be tilted, puckered or even three-dimensional. Either may be a saddle. One under which a bond of the slab has parted counts apart, as reacted. Reactions, alloying and defects weren't searched for. But for their difference, the energies are of the lower of flat and heaped, and a positive binding is a gain.", "known_errors": "This method missed our own marks against measurements. In r²SCAN+rVV10, dimers' binding on metals had a median error of 47% (0.09 eV; always guessing the measured median gives 34%), too strong in 6 of 14, with the right sign in 10 of 11 changes over 0.1 eV. Lone atoms' binding, nearly all on metals, had a median error of 26% (0.53 eV; always guessing the measured median gives 15%), too strong in 21 of 26, with the right sign in 48 of 62 changes over 0.1 eV. Whether the flat cluster of six is the lower gave the observed wetting in 50 of 59 pairs, and wrongly said 'wets' in 9 and 'does not wet' in 0, while guessing that metals alone are wetted gets 50. No nitride, silica or passivated face was among these. A search of twice the effort from another seed, on 25 random pairs of this sort, ended over 0.1 eV lower for 8 of 129 structures and as much higher for 1 (by at most 1.2 eV, or 11% of that one's binding against free atoms). It found 6 forms that the first hadn't, and missed 3. With a denser mesh (and a metal one layer thicker) or a wider sheet, the binding per atom of 12 clusters of four against free atoms moved by at most 0.09 eV (2%). Heaped less flat moved by at most 0.11 eV (10% of its mean size), but for one case whose new search missed the lowest heap, by 2.0 eV.", "doubts": ["Bulk Pd is magnetic in r²SCAN+rVV10, which the real metal isn't.", "Some of these results are doubtful; see the notes after them."], "energies_eV": {"binding per atom, against lone adatoms": {"r²SCAN+rVV10": 1.04, "PBEsol": 0.89, "rev-vdW-DF2": 1.06, "HSE06+D3(BJ)": 0.88}, "binding of the last atom, against a lone adatom": {"r²SCAN+rVV10": 1.53, "PBEsol": 1.46, "rev-vdW-DF2": 1.55}, "energy per atom over the bulk metal": {"r²SCAN+rVV10": 1.94, "PBEsol": 1.95, "rev-vdW-DF2": 1.81}, "binding per atom, against free atoms": {"r²SCAN+rVV10": 2.5, "PBEsol": 2.49, "rev-vdW-DF2": 2.21, "HSE06+D3(BJ)": 1.85}, "binding against two clusters, of 4 and 2 atoms": {"r²SCAN+rVV10": 2.28, "PBEsol": 2.31, "rev-vdW-DF2": 2.42, "HSE06+D3(BJ)": 1.85}, "binding against two clusters, of 3 and 3 atoms": {"r²SCAN+rVV10": 3.12, "PBEsol": 3.07, "rev-vdW-DF2": 2.82}}, "agreement_on_the_sign": {"binding per atom, against lone adatoms": "all 4 methods agree"}, "forms_not_found": {"flat": "Of the flat structures that r²SCAN+rVV10 followed, 7 became heaped."}, "structures_in_r²SCAN+rVV10": {"surface_cell_ang": [[12.86, 0.0], [-2.05, 12.69]], "heaped": {"shape": "three-dimensional", "raised_atoms": 2, "distances_between_neighbours_ang": [2.53, 2.56, 2.57, 2.58, 2.63, 2.63, 2.64, 2.65, 2.65, 2.68, 2.68, 2.74], "each_atom's_nearest_in_the_slab_ang": ["O 2.31", "H 3.00", "O 4.24", "H 2.29", "O 2.48, H 2.63", "O 2.35, H 2.45, H 2.60"], "heights_over_the_clean_slab's_highest_atom_but_H_ang": [1.44, 3.09, 3.32, 2.47, 0.75, 0.59], "largest_move_of_a_slab_atom_but_H_ang": 0.42, "bader_charge_e": 0.07, "atoms'_Hirshfeld_moments_muB": [0.5, 0.4, 0.2, 0.4, 0.4, 0.1], "moment_of_the_cell_muB": 2.0, "highest_filled_and_lowest_empty_level_on_the_mesh_from_the_vacuum_eV": [-4.2, -3.77], "binding_within_the_cluster_lifted_off_and_frozen_eV": 13.08, "binding_of_that_frozen_cluster_to_the_slab_eV": 1.92, "distance_to_its_periodic_image_ang": 10.3, "atoms_from_its_middle_ang": ["Pd -0.80 -1.56 -0.50", "Pd -1.34 0.28 1.15", "Pd 0.96 -0.96 1.38", "Pd 0.82 1.53 0.53", "Pd 1.34 -0.32 -1.19", "Pd -0.98 1.03 -1.36"], "nearest_slab_atoms_ang": ["H 1.29 2.29 -1.58", "O -0.30 -3.33 -1.91", "O -2.28 1.53 -3.24", "H -3.10 -0.18 -1.23", "O 1.44 -1.72 -3.24", "H 0.20 -4.08 -1.58", "O 2.52 0.65 -3.76", "O -3.88 -0.03 -1.80", "O 0.17 1.62 -4.23", "H -2.82 -3.65 -1.79", "Si 0.11 -2.65 -3.35", "Si -1.29 2.30 -4.29", "O 1.73 2.79 -2.31", "O -1.17 -1.77 -3.75", "Si -3.60 0.56 -3.28", "Si 2.44 -0.89 -4.24"]}}, "states_in_HSE06+D3(BJ)": {"heaped": {"moment_of_the_cell_muB": 2.0, "highest_filled_and_lowest_empty_level_on_the_mesh_from_the_vacuum_eV": [-4.52, -3.33]}, "clean slab": {"band_edges_from_the_vacuum_on_a_2x2_mesh_through_Gamma_eV": [-9.17, -1.4]}}, "lone_adatom": {"binding_against_the_free_atom_eV": {"r²SCAN+rVV10": 1.46, "PBEsol": 1.6, "rev-vdW-DF2": 1.15, "HSE06+D3(BJ)": 0.97}, "in_r²SCAN+rVV10": {"each_atom's_nearest_in_the_slab_ang": ["O 2.11, O 2.13"], "heights_over_the_clean_slab's_highest_atom_but_H_ang": [0.15], "largest_move_of_a_slab_atom_but_H_ang": 0.53, "bader_charge_e": -0.03, "atoms'_Hirshfeld_moments_muB": [0.0], "moment_of_the_cell_muB": 0.0, "highest_filled_and_lowest_empty_level_on_the_mesh_from_the_vacuum_eV": [-4.41, -1.74]}}, "free_atom's_unpaired_electrons": {"r²SCAN+rVV10": 0.0, "PBEsol": 0.0, "rev-vdW-DF2": 0.0, "HSE06+D3(BJ)": 0.0}, "bulk_metal_cohesive_energy_eV": {"r²SCAN+rVV10": 4.44, "PBEsol": 4.44, "rev-vdW-DF2": 4.02}, "clean_slab_in_r²SCAN+rVV10": {"band_edges_from_the_vacuum_on_a_2x2_mesh_through_Gamma_eV": [-8.31, -1.59]}, "other_runs": "Those of the lone adatom, the clean slab and the other references are in this pair's record of two atoms, and each smaller cluster's in its own.", "notes_on_the_results": {"doubts": ["Under the flat cluster of 5, a slab atom over 4.5 Å away moved by 1.6 Å, so its energy may include a change of the surface itself.", "Under the heaped cluster of 5, a slab atom over 4.5 Å away moved by 1.0 Å, so its energy may include a change of the surface itself.", "Under the heaped cluster, a slab atom over 4.5 Å away moved by 0.4 Å, so its energy may include a change of the surface itself.", "With 3 Pd a reacted structure lies lower in r²SCAN+rVV10, so the intact ones that the energies use are only metastable.", "The program questioned the state or energy of the heaped cluster of 5 in r²SCAN+rVV10 (unconfirmed_state)."]}, "run_times": ["relaxations with a learned potential, and not DFT, 4 runs (118 atoms): 2 to 48 s each on one shared H100.", "search for a cluster's structures on the learned potential PET-MAD-S v1.6.0 (118 atoms): 1,191 s on 8 vCPUs (AMD EPYC).", "search for a cluster's structures on the learned potential PET-OMat-S v1.0.0 (118 atoms): 1,599 s on 8 vCPUs (AMD EPYC).", "r²SCAN+rVV10 points of a first look at a cluster (first steps chosen on PET-MAD-S v1.6.0, corrected to them), in the DFT code, 5 runs (118 atoms): 135 to 352 s each on 8 vCPUs (AMD EPYC, Intel Xeon).", "r²SCAN+rVV10 points of a first look at a cluster (first steps chosen on PET-OMat-S v1.0.0, corrected to them), in the DFT code, 9 runs (118 atoms): 147 to 475 s each on 8 vCPUs (AMD EPYC, Intel Xeon).", "r²SCAN+rVV10 points of a first look at a cluster, in the DFT code, 4 runs (118 atoms): 138 to 574 s each on 8 vCPUs (AMD EPYC, AMD EPYC 9755, Intel Xeon).", "r²SCAN+rVV10 points that relax a cluster (first steps chosen on PET-OMat-S v1.0.0, corrected to them), in the DFT code (118 atoms): 1,653 s on 8 vCPUs (Intel Xeon).", "r²SCAN+rVV10 points that relax a cluster, in the DFT code, 3 runs (118 atoms): 172 to 323 s each on 8 vCPUs (AMD EPYC, AMD EPYC 9755, Intel Xeon).", "r²SCAN+rVV10 points that relax a cluster (first steps chosen on PET-MAD-S v1.6.0, corrected to them), in the DFT code (118 atoms): 116 s on 8 vCPUs (Intel Xeon).", "r²SCAN+rVV10 points that relax a cluster, with the search for lower states, in the DFT code (118 atoms): 388 s on 16 vCPUs (AMD EPYC).", "r²SCAN+rVV10 points that relax a cluster, with the search for lower states (first steps chosen on PET-MAD-S v1.6.0, corrected to them), in the DFT code (118 atoms): 420 s on 16 vCPUs (AMD EPYC).", "PBEsol points that relax a cluster, with the search for lower states, in the DFT code (118 atoms): 324 s on 16 vCPUs (AMD EPYC).", "rev-vdW-DF2 points that relax a cluster, with the search for lower states, in the DFT code (118 atoms): 302 s on 16 vCPUs (AMD EPYC).", "HSE06+D3(BJ) single point of a cluster on its slab, with the search for lower states, in the DFT code (118 atoms): 5,711 s on 32 vCPUs (AMD EPYC 9755).", "r²SCAN+rVV10 single points of a cluster lifted off its slab, with the search for lower states, in the DFT code (6 atoms): 210 s on 8 vCPUs (AMD EPYC 9755)."]}